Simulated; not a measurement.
{"series": "Adsorption of the hydrides of C, N, O and F on GaN(0001), with NH₂ on three in four of the top Ga atoms and NH₃ on the rest, beyond DFT", "what_changes": "the element", "about": "These values are gathered from the members' own records, and the series may have further members that aren't given here. A pair of members is compared in the methods that have both. The methods disagree on it if two put it in opposite orders, each by more than any stated margin, and it's otherwise too close to tell if one is within that margin. Signs are counted likewise. A percentage is null where the mean size is within the margin. Agreement between methods doesn't show that they're right.", "quantities": [{"quantity": "adsorption energy, in eV", "methods_and_checks": ["Plane-wave PAW DFT, with one adsorbate in a periodic slab's cell. A learned potential proposed the poses, r²SCAN+rVV10 relaxed the best, and the other functionals took its lowest structure, which they relaxed again on metals and left as it was elsewhere, so another form may be lower in them. Each value is for the lowest structure found in which the adsorbate stays whole, counted from the clean slab and the free adsorbate, and is negative for binding. A member that reacted in every start, or in effect in its lowest structure, is missing. Reactions weren't searched for and no barrier was calculated, so a member with no remark on a lower product may be only metastable too. Members can also differ in their cell, as each one's coverage shows, and unlike surfaces in their slab's thickness and in how fully they're ended. The methods beyond DFT are single points on r²SCAN+rVV10's structures. The RPA takes the whole slab and PBEsol's orbitals, and rSE adds renormalised single excitations. A CCSD(T)-corrected value is RPA+rSE's on the slab, or failing that r²SCAN+rVV10's, plus CCSD(T)'s difference from it on a capped cluster."], "members": [{"member": "NH3", "note": "1.0 per nm²; no bond to the surface; in r²SCAN+rVV10 its class is unchecked against measurements; in RPA+rSE its class is unchecked against measurements", "RPA+rSE": -0.27, "RPA": -0.21, "r²SCAN+rVV10": -0.29, "rev-vdW-DF2": -0.25, "RPBE-D3": -0.22, "HSE06-D3": -0.28, "ωB97M-V": -0.29}, {"member": "H2O", "note": "1.0 per nm²; hydrogen-bonded; in r²SCAN+rVV10 its class is unchecked against measurements; in RPA+rSE its class is unchecked against measurements", "RPA+rSE": -0.32, "RPA": -0.23, "r²SCAN+rVV10": -0.37, "rev-vdW-DF2": -0.31, "RPBE-D3": -0.31, "HSE06-D3": -0.34, "ωB97M-V": -0.32}, {"member": "HF", "note": "1.0 per nm²; hydrogen-bonded; the search also met a lower product of a reaction, at -1.44 eV in r²SCAN+rVV10; in r²SCAN+rVV10 its class is unchecked against measurements; in RPA+rSE its class is unchecked against measurements", "RPA+rSE": -0.42, "RPA": -0.26, "r²SCAN+rVV10": -0.53, "rev-vdW-DF2": -0.45, "RPBE-D3": -0.42, "HSE06-D3": -0.46, "ωB97M-V": -0.36}], "agreement": {"margin": 0.05, "all methods": {"on_each_member's_sign": {"agree": 3, "disagree": 0}, "on_each_pair's_order": {"agree": 0, "disagree": 0, "too_close_to_tell": 3}}, "RPA against RPA+rSE": {"on_each_member's_sign": {"agree": 3, "disagree": 0}, "on_each_pair's_order": {"agree": 0, "disagree": 0, "too_close_to_tell": 3}, "mean_difference": 0.103, "mean_absolute_difference_as_percent_of_the_mean_size": 30.7, "mean_absolute_difference_in_changes_between_members_as_percent_of_their_mean_size": 66.7}, "r²SCAN+rVV10 against RPA+rSE": {"on_each_member's_sign": {"agree": 3, "disagree": 0}, "on_each_pair's_order": {"agree": 2, "disagree": 0, "too_close_to_tell": 1}, "mean_difference": -0.06, "mean_absolute_difference_as_percent_of_the_mean_size": 17.8, "mean_absolute_difference_in_changes_between_members_as_percent_of_their_mean_size": 60.0}, "rev-vdW-DF2 against RPA+rSE": {"on_each_member's_sign": {"agree": 3, "disagree": 0}, "on_each_pair's_order": {"agree": 2, "disagree": 0, "too_close_to_tell": 1}, "mean_difference": 0.0, "mean_absolute_difference_as_percent_of_the_mean_size": 5.9, "mean_absolute_difference_in_changes_between_members_as_percent_of_their_mean_size": 33.3}, "RPBE-D3 against RPA+rSE": {"on_each_member's_sign": {"agree": 3, "disagree": 0}, "on_each_pair's_order": {"agree": 2, "disagree": 0, "too_close_to_tell": 1}, "mean_difference": 0.02, "mean_absolute_difference_as_percent_of_the_mean_size": 5.9, "mean_absolute_difference_in_changes_between_members_as_percent_of_their_mean_size": 33.3}, "HSE06-D3 against RPA+rSE": {"on_each_member's_sign": {"agree": 3, "disagree": 0}, "on_each_pair's_order": {"agree": 2, "disagree": 0, "too_close_to_tell": 1}, "mean_difference": -0.0233, "mean_absolute_difference_as_percent_of_the_mean_size": 6.9, "mean_absolute_difference_in_changes_between_members_as_percent_of_their_mean_size": 20.0}, "ωB97M-V against RPA+rSE": {"on_each_member's_sign": {"agree": 3, "disagree": 0}, "on_each_pair's_order": {"agree": 1, "disagree": 0, "too_close_to_tell": 2}, "mean_difference": 0.0133, "mean_absolute_difference_as_percent_of_the_mean_size": 7.9, "mean_absolute_difference_in_changes_between_members_as_percent_of_their_mean_size": 53.3}}}]}